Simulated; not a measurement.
{"formula": "LaBiRu2O7", "space_group": "Imma", "property": "plasma frequency and Fermi velocity", "method": {"name": "r²SCAN", "program": "The DFT code and BoltzTraP2 26.3.1", "known_error": "In our tests on 28 metals, its plasma frequencies missed the measured ones by 13% in the median and were mostly too high, most of all in the magnets Fe and FeSn, at 1.7 and 2.6 times the measured."}, "notes": ["BoltzTraP2 interpolated the bands from 298 irreducible k-points. The sums over the Fermi surface are at 300 K, without spin–orbit coupling. The plasma frequency is Drude's, unscreened. All electrons are taken to have one mean free path λ, which isn't calculated. Correlations that make electrons heavier are left out.", "These are the figures of the magnetic order that is given, and can change much with that order.", "The remaining notes are on the crystal's structure and ground state.", "Without a U, r²SCAN can turn an insulating oxide or halide with moments into a metal.", "The magnetic orders were compared without spin–orbit coupling, which is strong on Ru, and can change which is lowest.", "r²SCAN can give a metal moments that are too large, or that the real one lacks, and can choose the wrong order."], "structure": {"cell": {"a": 7.311, "b": 7.422, "c": 10.391}, "sites": [["La", "4a", 0, 0, 0], ["Bi", "4c", 0.25, 0.25, 0.25], ["Ru", "4b", 0, 0, 0.5], ["Ru", "4d", 0.25, 0.25, 0.75], ["O", "4e", 0, 0.25, 0.127], ["O", "4e", 0, 0.25, 0.4245], ["O", "4e", 0, 0.25, 0.832], ["O", "16j", 0.1985, 0.0457, 0.6278]], "relaxed_in": "r²SCAN", "starting_structure": "a guess, made by putting other elements into another crystal's structure, and relaxing or resizing it with learned potentials"}, "values": {"plasma_frequency_eV": 1.18, "rms_fermi_velocity_1e5_m_per_s": 1.84, "resistivity_times_mean_free_path_1e-16_ohm_m2": 78.4, "lowest_plasma_frequency_eV": 1.03, "highest_plasma_frequency_eV": 1.26, "resistivity_times_mean_free_path_along_best_axis_1e-16_ohm_m2": 66.3, "resistivity_times_mean_free_path_along_worst_axis_1e-16_ohm_m2": 93.2, "spin_polarisation_of_current_percent": 82}, "ground_state": {"method": "r²SCAN", "program": "dft", "energy_above_hull_meV_per_atom": 15, "magnetic_order": "ferrimagnetic", "kind_of_order_is_decided_in_this_method": false}, "notes_on_the_results": {"notes": ["The plasma frequency is 1.26 eV along c, 1.25 along b and 1.03 along a, with a root mean square of 1.18.", "The resistivity times λ is 66.3 × 10⁻¹⁶ Ω m² along b, 80.3 along c and 93.2 along a, with a harmonic mean of 78.4.", "The mean plasma frequency is 1.13 eV for the majority spin and 0.36 eV for the minority spin, which add in squares. In these sums the two spins have 0.11 and 0.10 states per eV and atom, with root-mean-square velocities of 2.43 and 0.81 × 10⁵ m/s. With one relaxation time, the current's spin polarisation is 82%, in favour of the majority spin."]}, "run_times": {"this_property": ["r²SCAN single point with band energies, 5 runs (22 atoms, 384 k-points, spin-polarised): from 46 s (bands at 58 k-points) to 1.8 min (bands at 320 k-points) on 16 vCPUs (AMD EPYC), summing to 6.8 min.", "BoltzTraP2, band interpolation and Boltzmann transport, 3 runs (22 atoms): from 4 s (11 bands, 58 irreducible k-points) to 5 s (12 bands, 298 irreducible k-points) on 4 vCPUs, summing to 13 s.", "Together these used 1.8 vCPU-hours."]}}